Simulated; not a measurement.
{"material": "Pnma NiSi(001) on Aea2 Si₂CN₄(100)", "family": "metals on semiconductors and insulators", "design": {"substrate": "Si2CN4", "film": "NiSi", "fit": 1}, "method": "One abrupt interface between two stoichiometric slabs in vacuum, at 0 K, with the film strained to the substrate. Each crystal was relaxed beforehand in r²SCAN+rVV10 in VASP. The learned potential PET-MAD ranked its faces and endings, and with D3 chose the arrangement, and but for a ferromagnet set the film's thinning and inner displacements and each slab's far face, which DFT holds as they are. r²SCAN+rVV10 in our DFT code (PAW, 480 eV, dipole correction) relaxed up to 6 Å on each side of the interface, and the same atoms of each slab alone, for up to three pairs of endings. The values are those of the pair with the highest work of separation less what its two cuts cost in the potential. Band edges are those of the unstrained bulk crystals in HSE06, plus any spin–orbit shift from r²SCAN in VASP, lined up by the atoms' potentials in each slab's middle, and followed to the interface along any field there.", "check_against_measurements": {"summary": "The barriers were compared with published measurements on 249 pairs, whatever face was measured and with a pair's two barriers related by its measured gap, and were 0.45 eV off for electrons and 0.53 for holes (root mean square), with the largest misses on wide gaps. Their differences between two substrates under one metal beat predicting none, though for electrons only narrowly without the gaps of over 5 eV, but those between two metals on one substrate didn't: they were 0.44 eV off against 0.38, though 70% of those measured at 0.2 eV or more had the right sign. The works were compared with those of 62 pairs, mostly from liquid drops on ceramics or glass and then raised by 28% (the median by which the solid metals' calculated surface energies exceed their liquids' measured surface tensions), and were 0.76 J/m² too high on average, most of all on nitrides, SiC and diamond, and their differences were worse than predicting none (1.04 against 0.54 J/m²). The dipole is unchecked. Where two metals' barriers were calculated to differ by 0.65 eV or more, the measured difference was typically a third of that, so a ranking of metals is the calculation's, and may not hold in real contacts. The 25 electron barriers that were calculated at 0.6 eV or less, with 1.5 eV or more for holes, were 0.5 eV too low on average. About a fifth of the library was added after this comparison: most of its magnets, ordered alloys and semimetals, every crystal of over 24 atoms, and those with Pr, Nd or a noble gas. Eleven electron barriers with those metals, seven of them Cr's, were then 0.77 eV off, or 0.43 without Cr on BN, which was 2.2 eV too low. Three more were stopped unfinished.", "properties": {"electron barrier": {"bar": "missed, with an error in a change of substrate of 0.63 eV, against a bar of 0.40 and 1.31 for predicting no change", "least_change_taken_as_resolved": "0.65 eV"}, "hole barrier": {"bar": "missed, with an error in a change of substrate of 0.80 eV, against a bar of 0.40 and 1.71 for predicting no change", "least_change_taken_as_resolved": "0.8 eV"}}, "failed": {"a barrier's change between two metals on one substrate": "an error of 0.44 eV, against a bar of 0.40 and 0.38 for predicting no change", "work of separation": "an error in a change of 1.04 J/m², against a bar of 0.45 and 0.54 for predicting no change"}}, "known_limit": "Against measurements of liquid metals on crystals with a gap, this method's works of separation did worse than predicting no change. They are those of ideal, clean faces, and can be many times the measured ones, above all on diamond, SiC and nitrides. Our DFT code often warns that a k-mesh, which is shifted off Γ, lacks the crystal's symmetry. For 107 bulk crystals with that warning, the HSE06 gaps were within 0.1 eV of VASP's. Its effect on the slabs is untested.", "warnings": ["Nothing tests whether the two crystals would react, or whether this interface could be grown. Other faces, endings or oxygen contents can give very different values."], "substrate": {"formula": "Si2CN4", "space_group": "Aea2", "lattice_lengths_A": [5.447, 13.937, 4.835], "face": "(100)", "cells_in_the_ending": 1, "outer_planes_before_relaxing": "SiN, CN₂ at 0.7 Å, SiN at 1.3 Å, SiN at 2.8 Å", "hse06_gap_eV": 5.77, "spin_orbit_coupling_included": false, "bare_ionisation_energy_eV": 7.69, "bare_electron_affinity_eV": 1.92}, "film": {"formula": "NiSi", "space_group": "Pnma", "lattice_lengths_A": [5.109, 3.329, 5.567], "face": "(001)", "cells_in_the_ending": 1, "outer_planes_before_relaxing": "Si, Ni at 0.6 Å, Ni at 1.3 Å, Si at 1.9 Å", "bare_work_function_eV": 4.59}, "fit": "6 cells of NiSi(001) on 3 of Si₂CN₄(100), with [100] along [01-3], in 101.1 Å² and 267 atoms; the film is strained by +1.9% and −2.7% in the plane and +0.6% along its normal", "values": {"electron_barrier_eV": 3.14, "hole_barrier_eV": 2.63, "work_of_separation_J_per_m2": 1.83, "shortest_distance_across_A": 1.74, "interface_dipole_eV": -0.46}, "standard_errors": {}, "definitions": {"electron_barrier_eV": "The substrate's conduction edge less the Fermi level.", "hole_barrier_eV": "The Fermi level less the substrate's valence edge.", "work_of_separation_J_per_m2": "The energy to part the interface into two relaxed slabs, with the film still strained.", "shortest_distance_across_A": "The shortest distance between an atom of the substrate and one of the film.", "interface_dipole_eV": "How far joining raises the film's levels against the substrate's, from where a common vacuum level puts them."}, "search": ["the learned potential PET-MAD, with D3's dispersion, relaxed 32 placings, and has a work of separation of 1.86 J/m² for this one", "Si₂CN₄ ends, before relaxing and in one cell of its face, in SiN, CN₂ at 0.7 Å, SiN at 1.3 Å, SiN at 2.8 Å", "NiSi ends, before relaxing and in one cell of its face, in Si, Ni at 0.6 Å, Ni at 1.3 Å, Si at 1.9 Å"], "other_endings": [], "bonding": "shortest distance across 1.74 Å (Si–N, the film's atom first); contacts within 1.17 times their covalent radii and 0.7 Å of both atoms' shortest: Si–N 4.0 per nm² at 1.74–1.91 Å, Ni–Si 2.0 per nm² at 2.25–2.26 Å, Si–Si 1.0 per nm² at 2.36 Å", "structure": {"cell_A": [[7.253, 6.968, 0.0], [-7.253, 6.968, 0.0], [0.0, 0.0, 46.08]], "symbols": "N Si N C N Si N N Si N C N Si N N Si N C N Si N N Si N C N Si N N Si N C N Si N N Si N C N Si N N Si N C N Si N N Si N C N Si N N Si N C N Si N N Si N C N Si N N Si N C N Si N N Si N C N Si N N Si N C N Si N N Si N C N Si N N Si N C N Si N N Si N C N Si N N Si N C N Si N N Si N C N Si N N Si N C N Si N N Si N C N Si N N Si N C N Si N Si Ni Ni Si Si Ni Ni Si Si Ni Ni Si Si Ni Ni Si Si Ni Ni Si Si Ni Ni Si Si Ni Ni Si Si Ni Ni Si Si Ni Ni Si Si Ni Ni Si Si Ni Ni Si Si Ni Ni Si Si Ni Ni Si Si Ni Ni Si Si Ni Ni Si Si Ni Ni Si Si Ni Ni Si Si Ni Ni Si Si Ni Ni Si Si Ni Ni Si Si Ni Ni Si Si Ni Ni Si Si Ni Ni Si Si Ni Ni Si Si Ni Ni Si Si Ni Ni Si Si Ni Ni Si Si Ni Ni Si Si Ni Ni Si Si Ni Ni Si", "substrate_atoms": 147, "positions_from_the_learned_potential_A": [[1.68, 9.65, 7.07], [0.19, 9.3, 7.56], [-0.53, 7.8, 7.5], [-0.29, 6.6, 7.53], [-4.99, 5.42, 7.56], [2.4, 10.76, 8.09], [-0.75, 10.46, 8.36], [1.68, 10.71, 9.7], [0.0, 11.07, 9.82], [-0.27, 12.73, 10.0], [2.2, 6.93, 10.3], [2.19, 8.1, 10.59], [2.42, 9.76, 10.93], [-0.75, 10.16, 11.09], [1.68, 10.14, 12.44], [0.01, 9.78, 12.59], [-0.27, 8.16, 12.98], [-0.24, 6.97, 13.12], [-5.11, 5.77, 13.26], [2.42, 11.12, 13.65], [-0.74, 10.77, 13.8], [1.68, 10.77, 15.16], [0.01, 11.12, 15.32], [-0.27, 12.74, 15.7], [2.18, 6.97, 15.84], [2.14, 8.16, 15.98], [2.42, 9.78, 16.37], [-0.74, 10.14, 16.52], [1.68, 10.14, 17.89], [0.01, 9.78, 18.04], [-0.27, 8.16, 18.42], [-0.24, 6.97, 18.57], [-5.11, 5.77, 18.71], [2.42, 11.12, 19.09], [-0.74, 10.77, 19.25], [1.69, 10.75, 20.62], [0.02, 11.14, 20.75], [-0.16, 12.79, 21.08], [2.2, 6.98, 21.33], [2.16, 8.16, 21.6], [2.42, 9.81, 21.87], [-0.73, 10.18, 21.98], [1.67, 10.25, 23.39], [0.0, 9.75, 23.47], [-0.09, 8.06, 23.76], [0.27, 6.9, 23.78], [-4.92, 5.82, 24.81], [2.4, 10.89, 24.84], [-0.92, 10.56, 24.69], [-3.15, 9.65, 7.07], [-4.64, 9.3, 7.56], [-5.37, 7.8, 7.5], [-5.12, 6.6, 7.53], [4.68, 5.42, 7.56], [-2.44, 10.76, 8.09], [1.66, 3.5, 8.36], [-3.16, 10.71, 9.7], [2.42, 4.1, 9.82], [2.15, 5.76, 10.0], [-2.63, 6.93, 10.3], [-2.65, 8.1, 10.59], [-2.41, 9.76, 10.93], [1.67, 3.19, 11.09], [-3.15, 10.14, 12.44], [2.42, 2.82, 12.59], [-5.11, 8.16, 12.98], [-5.08, 6.97, 13.12], [4.56, 5.77, 13.26], [-2.41, 11.12, 13.65], [1.68, 3.8, 13.8], [-3.15, 10.77, 15.16], [2.42, 4.15, 15.32], [2.14, 5.77, 15.7], [-2.66, 6.97, 15.84], [-2.69, 8.16, 15.98], [-2.41, 9.78, 16.37], [1.68, 3.17, 16.52], [-3.15, 10.14, 17.89], [2.42, 2.82, 18.04], [-5.11, 8.16, 18.42], [-5.08, 6.97, 18.57], [4.56, 5.77, 18.71], [-2.41, 11.12, 19.09], [1.68, 3.8, 19.25], [-3.16, 10.77, 20.6], [2.42, 4.17, 20.75], [2.18, 5.8, 21.09], [-2.6, 6.95, 21.25], [-2.57, 8.15, 21.33], [-2.39, 9.77, 21.76], [1.66, 3.15, 21.93], [-3.2, 10.05, 23.28], [2.43, 2.55, 23.34], [-4.86, 7.76, 23.34], [-4.91, 6.78, 24.01], [4.96, 5.79, 23.39], [-2.47, 11.28, 24.28], [1.53, 3.03, 24.68], [-0.73, 2.68, 7.07], [-2.22, 2.33, 7.56], [4.3, 7.8, 7.5], [4.55, 6.6, 7.53], [-0.15, 5.42, 7.56], [-0.02, 3.79, 8.09], [-3.17, 3.5, 8.36], [-0.74, 3.74, 9.7], [-2.42, 4.1, 9.82], [-2.69, 5.76, 10.0], [7.04, 6.93, 10.3], [-0.23, 1.13, 10.59], [0.0, 2.79, 10.93], [-3.16, 3.19, 11.09], [-0.74, 3.17, 12.44], [-2.41, 2.82, 12.59], [4.56, 8.16, 12.98], [4.59, 6.97, 13.12], [-0.27, 5.77, 13.26], [0.01, 4.15, 13.65], [-3.15, 3.8, 13.8], [-0.74, 3.8, 15.16], [-2.41, 4.15, 15.32], [-2.69, 5.77, 15.7], [7.01, 6.97, 15.84], [-0.27, 1.2, 15.98], [0.01, 2.82, 16.37], [-3.15, 3.17, 16.52], [-0.74, 3.17, 17.89], [-2.41, 2.82, 18.04], [4.56, 8.16, 18.42], [4.59, 6.97, 18.57], [-0.27, 5.77, 18.71], [0.01, 4.15, 19.09], [-3.15, 3.8, 19.25], [-0.75, 3.79, 20.6], [-2.42, 4.14, 20.76], [-2.7, 5.76, 21.2], [7.04, 7.0, 21.32], [-0.33, 1.2, 21.6], [-0.03, 2.85, 21.83], [-3.15, 3.16, 21.99], [-0.77, 3.34, 23.33], [-2.38, 2.85, 23.5], [4.69, 8.14, 23.9], [4.84, 6.97, 23.63], [0.63, 5.75, 23.81], [0.22, 4.22, 24.49], [-3.12, 3.74, 24.76], [3.55, 9.59, 39.01], [-3.86, 4.81, 38.59], [-2.01, 6.58, 37.93], [-1.91, 4.36, 37.46], [-4.44, 4.27, 36.43], [2.9, 8.99, 35.87], [-2.53, 3.78, 35.22], [-2.6, 6.02, 34.62], [3.53, 9.59, 33.69], [-3.79, 4.87, 33.1], [-1.98, 6.61, 32.42], [-1.91, 4.36, 31.83], [-4.42, 4.26, 30.86], [2.95, 8.96, 30.27], [-2.51, 3.69, 29.65], [-2.66, 5.95, 29.16], [3.72, 9.46, 27.91], [-3.92, 4.74, 27.78], [-2.13, 6.38, 26.96], [-2.27, 4.14, 26.24], [-0.08, 6.1, 39.01], [-0.23, 8.29, 38.59], [1.62, 10.06, 37.93], [1.72, 7.84, 37.46], [-0.81, 7.75, 36.43], [-0.73, 5.51, 35.87], [1.1, 7.26, 35.22], [1.02, 9.51, 34.62], [-0.09, 6.11, 33.69], [-0.16, 8.35, 33.1], [1.65, 10.1, 32.42], [1.72, 7.85, 31.83], [-0.78, 7.74, 30.92], [-0.7, 5.49, 30.33], [1.08, 7.29, 29.64], [1.11, 9.57, 29.02], [-0.19, 6.17, 28.12], [-0.01, 8.36, 27.5], [1.61, 10.19, 26.84], [2.06, 8.11, 26.47], [5.97, 7.27, 39.01], [-1.44, 2.48, 38.59], [0.41, 4.25, 37.93], [0.51, 2.03, 37.46], [-2.02, 1.94, 36.43], [5.32, 6.67, 35.87], [-0.11, 1.46, 35.22], [-0.18, 3.7, 34.62], [5.95, 7.27, 33.69], [-1.37, 2.55, 33.1], [0.44, 4.29, 32.42], [0.51, 2.04, 31.83], [-1.99, 1.96, 30.95], [5.28, 6.7, 30.32], [-0.12, 1.51, 29.68], [-0.22, 3.71, 28.95], [5.94, 7.29, 28.2], [-1.23, 2.39, 27.4], [-0.08, 4.44, 26.72], [0.97, 2.47, 26.27], [2.34, 3.78, 39.01], [2.19, 5.97, 38.59], [4.03, 7.74, 37.93], [4.14, 5.52, 37.46], [1.61, 5.43, 36.43], [1.69, 3.19, 35.87], [3.52, 4.94, 35.22], [3.44, 7.18, 34.62], [2.32, 3.78, 33.69], [2.25, 6.03, 33.1], [4.07, 7.77, 32.42], [4.14, 5.53, 31.83], [1.62, 5.47, 30.91], [1.65, 3.24, 30.24], [3.44, 4.92, 29.64], [3.36, 7.12, 29.0], [2.32, 3.83, 27.91], [2.07, 6.07, 27.41], [4.17, 7.41, 26.84], [3.94, 5.14, 26.31], [1.13, 11.91, 39.01], [-6.27, 7.13, 38.59], [-4.43, 8.9, 37.93], [-4.33, 6.68, 37.46], [-6.85, 6.59, 36.43], [0.48, 11.32, 35.87], [-4.95, 6.1, 35.22], [-5.02, 8.35, 34.62], [1.12, 11.91, 33.69], [-6.21, 7.19, 33.1], [-4.4, 8.93, 32.42], [-4.32, 6.69, 31.83], [-6.86, 6.62, 30.91], [0.49, 11.35, 30.3], [-5.02, 6.12, 29.66], [-5.07, 8.34, 29.1], [0.99, 12.09, 27.96], [-6.37, 7.42, 27.46], [-4.25, 8.74, 27.03], [-4.47, 6.5, 26.53], [-2.49, 8.43, 39.01], [-2.65, 10.61, 38.59], [-0.8, 12.38, 37.93], [-0.7, 10.16, 37.46], [-3.23, 10.07, 36.43], [-3.15, 7.83, 35.87], [-1.32, 9.59, 35.22], [-1.39, 11.83, 34.62], [-2.51, 8.43, 33.69], [-2.58, 10.68, 33.1], [-0.77, 12.42, 32.42], [-0.7, 10.17, 31.83], [-3.21, 10.08, 30.86], [-3.14, 7.84, 30.31], [-1.24, 9.53, 29.68], [-1.45, 11.78, 29.17], [-2.28, 8.31, 28.07], [-2.54, 10.52, 27.7], [-1.09, 12.46, 27.02], [-0.61, 10.31, 26.38]], "relaxed_positions_A": [[1.68, 9.65, 7.07], [0.19, 9.3, 7.56], [-0.53, 7.8, 7.5], [-0.29, 6.6, 7.53], [-4.99, 5.42, 7.56], [2.4, 10.76, 8.09], [-0.75, 10.46, 8.36], [1.68, 10.71, 9.7], [0.0, 11.07, 9.82], [-0.27, 12.73, 10.0], [2.2, 6.93, 10.3], [2.19, 8.1, 10.59], [2.42, 9.76, 10.93], [-0.75, 10.16, 11.09], [1.68, 10.14, 12.44], [0.01, 9.78, 12.59], [-0.27, 8.16, 12.98], [-0.24, 6.97, 13.12], [-5.11, 5.77, 13.26], [2.42, 11.12, 13.65], [-0.74, 10.77, 13.8], [1.68, 10.77, 15.16], [0.01, 11.12, 15.32], [-0.27, 12.74, 15.7], [2.18, 6.97, 15.84], [2.14, 8.16, 15.98], [2.42, 9.78, 16.37], [-0.74, 10.14, 16.52], [1.68, 10.14, 17.89], [0.01, 9.78, 18.04], [-0.27, 8.16, 18.42], [-0.24, 6.97, 18.57], [-5.11, 5.77, 18.71], [2.42, 11.12, 19.09], [-0.74, 10.77, 19.25], [1.69, 10.76, 20.62], [0.02, 11.15, 20.76], [-0.17, 12.8, 21.06], [2.19, 6.99, 21.32], [2.15, 8.17, 21.58], [2.42, 9.82, 21.88], [-0.73, 10.19, 21.99], [1.66, 10.25, 23.4], [-0.0, 9.75, 23.49], [-0.11, 8.06, 23.76], [0.26, 6.91, 23.78], [-4.92, 5.81, 24.82], [2.4, 10.87, 24.87], [-0.94, 10.54, 24.72], [-3.15, 9.65, 7.07], [-4.64, 9.3, 7.56], [-5.37, 7.8, 7.5], [-5.12, 6.6, 7.53], [4.68, 5.42, 7.56], [-2.44, 10.76, 8.09], [1.66, 3.5, 8.36], [-3.16, 10.71, 9.7], [2.42, 4.1, 9.82], [2.15, 5.76, 10.0], [-2.63, 6.93, 10.3], [-2.65, 8.1, 10.59], [-2.41, 9.76, 10.93], [1.67, 3.19, 11.09], [-3.15, 10.14, 12.44], [2.42, 2.82, 12.59], [-5.11, 8.16, 12.98], [-5.08, 6.97, 13.12], [4.56, 5.77, 13.26], [-2.41, 11.12, 13.65], [1.68, 3.8, 13.8], [-3.15, 10.77, 15.16], [2.42, 4.15, 15.32], [2.14, 5.77, 15.7], [-2.66, 6.97, 15.84], [-2.69, 8.16, 15.98], [-2.41, 9.78, 16.37], [1.68, 3.17, 16.52], [-3.15, 10.14, 17.89], [2.42, 2.82, 18.04], [-5.11, 8.16, 18.42], [-5.08, 6.97, 18.57], [4.56, 5.77, 18.71], [-2.41, 11.12, 19.09], [1.68, 3.8, 19.25], [-3.16, 10.78, 20.6], [2.42, 4.17, 20.76], [2.17, 5.81, 21.07], [-2.61, 6.97, 21.23], [-2.56, 8.17, 21.29], [-2.39, 9.78, 21.77], [1.67, 3.15, 21.94], [-3.21, 10.06, 23.28], [2.43, 2.53, 23.35], [-4.85, 7.74, 23.34], [-4.89, 6.76, 24.0], [4.98, 5.78, 23.39], [-2.49, 11.28, 24.3], [1.52, 3.01, 24.69], [-0.73, 2.68, 7.07], [-2.22, 2.33, 7.56], [4.3, 7.8, 7.5], [4.55, 6.6, 7.53], [-0.15, 5.42, 7.56], [-0.02, 3.79, 8.09], [-3.17, 3.5, 8.36], [-0.74, 3.74, 9.7], [-2.42, 4.1, 9.82], [-2.69, 5.76, 10.0], [7.04, 6.93, 10.3], [-0.23, 1.13, 10.59], [0.0, 2.79, 10.93], [-3.16, 3.19, 11.09], [-0.74, 3.17, 12.44], [-2.41, 2.82, 12.59], [4.56, 8.16, 12.98], [4.59, 6.97, 13.12], [-0.27, 5.77, 13.26], [0.01, 4.15, 13.65], [-3.15, 3.8, 13.8], [-0.74, 3.8, 15.16], [-2.41, 4.15, 15.32], [-2.69, 5.77, 15.7], [7.01, 6.97, 15.84], [-0.27, 1.2, 15.98], [0.01, 2.82, 16.37], [-3.15, 3.17, 16.52], [-0.74, 3.17, 17.89], [-2.41, 2.82, 18.04], [4.56, 8.16, 18.42], [4.59, 6.97, 18.57], [-0.27, 5.77, 18.71], [0.01, 4.15, 19.09], [-3.15, 3.8, 19.25], [-0.75, 3.81, 20.6], [-2.43, 4.15, 20.77], [-2.72, 5.77, 21.17], [7.03, 7.01, 21.3], [-0.33, 1.22, 21.56], [-0.03, 2.86, 21.83], [-3.16, 3.18, 21.99], [-0.76, 3.35, 23.32], [-2.38, 2.85, 23.5], [4.7, 8.15, 23.84], [4.85, 6.97, 23.6], [0.63, 5.75, 23.79], [0.22, 4.22, 24.5], [-3.11, 3.73, 24.76], [3.54, 9.57, 39.05], [-3.87, 4.79, 38.63], [-2.02, 6.56, 37.98], [-1.92, 4.34, 37.5], [-4.45, 4.25, 36.47], [2.88, 8.98, 35.91], [-2.54, 3.76, 35.26], [-2.62, 6.01, 34.66], [3.52, 9.57, 33.74], [-3.8, 4.85, 33.14], [-1.99, 6.6, 32.47], [-1.92, 4.35, 31.87], [-4.42, 4.25, 30.9], [2.9, 8.96, 30.32], [-2.54, 3.69, 29.7], [-2.65, 5.95, 29.16], [3.71, 9.47, 27.95], [-3.9, 4.75, 27.75], [-2.11, 6.37, 26.98], [-2.27, 4.12, 26.26], [-0.09, 6.09, 39.05], [-0.24, 8.28, 38.63], [1.6, 10.04, 37.98], [1.7, 7.82, 37.5], [-0.82, 7.73, 36.47], [-0.74, 5.49, 35.91], [1.08, 7.25, 35.26], [1.01, 9.49, 34.66], [-0.11, 6.09, 33.74], [-0.18, 8.34, 33.14], [1.63, 10.08, 32.47], [1.71, 7.83, 31.87], [-0.79, 7.72, 30.95], [-0.71, 5.47, 30.36], [1.07, 7.25, 29.67], [1.1, 9.53, 29.02], [-0.2, 6.13, 28.15], [0.01, 8.31, 27.5], [1.6, 10.17, 26.85], [2.08, 8.1, 26.45], [5.95, 7.25, 39.05], [-1.45, 2.47, 38.63], [0.39, 4.24, 37.98], [0.49, 2.02, 37.5], [-2.03, 1.93, 36.47], [5.3, 6.65, 35.91], [-0.12, 1.44, 35.26], [-0.2, 3.68, 34.66], [5.94, 7.25, 33.74], [-1.39, 2.53, 33.14], [0.42, 4.27, 32.47], [0.5, 2.03, 31.87], [-2.01, 1.94, 30.96], [5.29, 6.67, 30.36], [-0.11, 1.48, 29.7], [-0.25, 3.7, 28.96], [5.95, 7.28, 28.24], [-1.24, 2.37, 27.43], [-0.08, 4.42, 26.73], [0.96, 2.48, 26.28], [2.33, 3.77, 39.05], [2.17, 5.95, 38.63], [4.02, 7.72, 37.98], [4.12, 5.5, 37.5], [1.59, 5.41, 36.47], [1.68, 3.17, 35.91], [3.5, 4.93, 35.26], [3.43, 7.17, 34.66], [2.31, 3.77, 33.74], [2.24, 6.01, 33.14], [4.05, 7.76, 32.47], [4.12, 5.51, 31.87], [1.63, 5.44, 30.94], [1.63, 3.22, 30.26], [3.45, 4.89, 29.68], [3.35, 7.11, 29.04], [2.36, 3.85, 27.91], [2.04, 6.07, 27.42], [4.16, 7.39, 26.91], [3.94, 5.15, 26.34], [1.12, 11.9, 39.05], [-6.29, 7.11, 38.63], [-4.44, 8.88, 37.98], [-4.34, 6.66, 37.5], [-6.87, 6.57, 36.47], [0.47, 11.3, 35.91], [-4.96, 6.09, 35.26], [-5.03, 8.33, 34.66], [1.1, 11.9, 33.74], [-6.22, 7.18, 33.14], [-4.41, 8.92, 32.47], [-4.34, 6.67, 31.87], [-6.85, 6.59, 30.93], [0.51, 11.29, 30.32], [-5.01, 6.09, 29.68], [-5.07, 8.34, 29.11], [1.0, 12.08, 27.98], [-6.38, 7.43, 27.47], [-4.26, 8.73, 27.03], [-4.5, 6.5, 26.55], [-2.51, 8.41, 39.05], [-2.66, 10.6, 38.63], [-0.82, 12.37, 37.98], [-0.71, 10.15, 37.5], [-3.24, 10.06, 36.47], [-3.16, 7.82, 35.91], [-1.33, 9.57, 35.26], [-1.41, 11.81, 34.66], [-2.52, 8.41, 33.74], [-2.6, 10.66, 33.14], [-0.78, 12.4, 32.47], [-0.71, 10.16, 31.87], [-3.22, 10.06, 30.9], [-3.16, 7.82, 30.33], [-1.27, 9.51, 29.71], [-1.43, 11.77, 29.17], [-2.27, 8.32, 28.06], [-2.55, 10.53, 27.72], [-1.08, 12.48, 27.03], [-0.62, 10.27, 26.41]], "largest_force_eV_per_A": 0.069}, "run_times": ["structure search with the learned potential PET-MAD and D3 (267 atoms): 995 s on 16 vCPUs (AMD EPYC).", "r²SCAN+rVV10 potentials and edges of a bulk crystal in our DFT code (14 atoms): 5 s on 16 vCPUs (AMD EPYC).", "HSE06 band edges of a bulk crystal in our DFT code (14 atoms): 16 s on 16 vCPUs (AMD EPYC).", "r²SCAN+rVV10 relaxation of a slab in our DFT code, 3 runs (120 to 267 atoms): 70 to 618 s each on 16 vCPUs (AMD EPYC).", "r²SCAN+rVV10 single point of a slab in our DFT code (267 atoms): 281 s on 60 vCPUs (AMD EPYC).", "r²SCAN+rVV10 single point of a slab in our DFT code, 2 runs (120 to 147 atoms): 111 to 192 s each on 16 vCPUs (AMD EPYC)."]}